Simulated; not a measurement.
{"formula": "YTa6C3S6", "space_group": "C2/m", "property": "orbital make-up of the electronic states", "method": {"name": "r²SCAN, with Löwdin's projections of the states", "program": "our DFT code", "known_error": "In our tests on 61 crystals, our DFT code and VASP agreed within 0.05 eV on a centre and 1 point on a share nine times in ten, but another choice of orbitals often changes a share by 10 to 60% of itself, and typically moves a centre by 0.1 eV, or by 0.3 for an early metal's d and 0.7 for a metal's p."}, "notes": ["Our DFT code projects the states on free atoms' orbitals, made orthogonal by Löwdin's method, and our own script averages over energy, so counts and shares are approximate.", "A shell's centre is the mean energy of the middle 80% of its filled states, over all its element's atoms, and its marks are the means around their 10% and 90% points. Its count includes its share of the bonds, so a formally empty shell has one too.", "Energies are from the Fermi level, and states are counted down to −17 eV. A shell may have gaps between its marks, so its centre is a mean and needn't be a level. Weight in a distant band can pull a mark far out, and the centre too.", "Densities of states are of both spins, and are converged to about 5%, except beside narrow peaks and in dips. Those at the Fermi level are averaged over about 0.1 eV, so beside a steep edge they take in its tail.", "The rest of the states lies in shells that aren't named, such as most elements' outer s, or in no orbital, as between the atoms. Most metals' empty p shells aren't projected on, so their neighbours' counts and shares take in part of that weight.", "The d shell of Y is wide enough to take in part of the neighbours' states, so its weight in the filled states and at the Fermi level can be too high.", "These states are calculated without spin–orbit coupling, which would split Ta 5d."], "values": {"filled_shells": {"Y 4d": {"electrons_per_atom": 1.8, "centre_eV": null, "lower_mark_eV": null, "upper_mark_eV": -1.4}, "Ta 5d": {"electrons_per_atom": 3.8, "centre_eV": null, "lower_mark_eV": null, "upper_mark_eV": -0.9}, "C 2p": {"electrons_per_atom": 3.4, "centre_eV": -5.23, "lower_mark_eV": -7.2, "upper_mark_eV": -3.1}, "S 3p": {"electrons_per_atom": 4.6, "centre_eV": -4.51, "lower_mark_eV": -6.5, "upper_mark_eV": -2.4}}, "states_at_the_fermi_level_per_eV_per_atom": 0.23, "mean_states_per_eV_per_atom_in_ranges_from_the_fermi_level": {"−1.5 to 0 eV": 0.23, "−0.3 to 0 eV": 0.25, "0 to 0.3 eV": 0.21, "0 to 1.5 eV": 0.33}, "shares_at_the_fermi_level_percent": {"Ta 5d": 71, "S 3p": 14, "Y 4d": 7, "C 2p": 4, "the rest": 4}, "states_at_the_fermi_level_per_eV_per_atom_of_its_element": {"Y 4d": 0.25, "Ta 5d": 0.44, "C 2p": 0.05, "S 3p": 0.09}}, "structure": {"cell": {"a": 5.779, "b": 10.008, "c": 9.464, "beta": 101.73}, "sites": [["Y", "2a", 0, 0, 0], ["Ta", "4i", 0.1272, 0, 0.3808], ["Ta", "8j", 0.1267, 0.3333, 0.3801], ["C", "2d", 0, 0.5, 0.5], ["C", "4h", 0, 0.1671, 0.5], ["S", "4i", 0.2709, 0, 0.7985], ["S", "8j", 0.2362, 0.169, 0.2016]], "relaxed_in": "r²SCAN", "starting_structure": "a guess, made by putting other elements into another crystal's structure, and relaxing or resizing it with learned potentials"}, "ground_state": {"method": "r²SCAN", "program": "our DFT code", "energy_above_hull_meV_per_atom": 9, "magnetic_order": "none"}, "notes_on_the_results": {"notes": ["Part of Y 4d lies far down, among the s bands, which pull its lower mark down to −14.1 eV, and can pull its centre too, which comes out at −5.63 eV, so neither is given as a value.", "Part of Ta 5d lies far down, among the s bands, which pull its lower mark down to −10.5 eV, and can pull its centre too, which comes out at −4.50 eV, so neither is given as a value.", "Within 1.5 eV of the Fermi level the density of states, per eV and atom and averaged over about 0.1 eV, is highest (0.64) at the upper end of that range. Within 1.5 eV of the Fermi level it is lowest (0.14) at −0.85 eV."]}, "run_times": {"this_property": ["Our DFT code, r²SCAN single point with density of states (16 atoms, 196 k-points, 1,183-point k-mesh for the density of states): 49 s on 16 vCPUs (AMD EPYC)."]}}